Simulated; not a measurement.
{"material": "amorphous Si₄₅Ta₃₈Al₁₇ oxynitride with 38% N", "family": "silicate, aluminate and oxynitride glasses", "design": {"Al": 17, "Mg": 0, "Sr": 0, "La": 0, "Y": 0, "Sc": 0, "Ta": 38, "Ti": 0, "nitrogen": 38}, "nominal_atomic_percent": {"Si": 16.25, "Ta": 13.72, "Al": 6.14, "O": 39.61, "N": 24.28}, "method": "One small cell of this glass, which a learned potential quenched from the melt. r²SCAN in the DFT code relaxed the atoms without spin, in a cell whose volume the potential had set, and HSE06 was run on the result. A gap lies between a cell's highest filled and lowest empty levels at Γ, so tail and defect states count. The formation energy is from the elements' crystals and O₂ and N₂ molecules, with no correction. The quench is many orders of magnitude faster than any real melt's, and the glass has no hydrogen or pores, so a deposited film may be denser or lighter. This composition may crystallise, unmix or lose nitrogen when it is really melted.", "check_against_measurements": "None of these values has been checked against measurements.", "atoms_in_the_cell": {"Al": 4, "N": 19, "O": 31, "Si": 13, "Ta": 11}, "shows_crystalline_order": false, "formation_energy_ev_per_atom": -2.118, "r2scan_gap_ev": 2.928, "hse06_gap_ev": 3.747, "relaxation": {"converged": true, "steps": 11, "energy_change_ev": -0.321, "largest_force_left_ev_per_angstrom": 0.04}, "structure_from_the_learned_potential": {"cubic_cell_side_angstrom": 10.229, "positions_angstrom": {"Al": [[4.57, 7.243, 4.39], [0.803, 4.397, 8.205], [8.466, 5.167, 7.774], [0.258, 2.74, 6.207]], "N": [[1.292, 1.987, 2.261], [3.237, 7.752, 7.019], [4.089, 5.116, 9.84], [1.12, 3.968, 10.023], [8.525, 6.864, 6.856], [8.481, 5.889, 1.35], [9.821, 5.835, 8.945], [4.366, 2.236, 7.639], [2.754, 0.026, 6.974], [1.731, 6.69, 0.944], [9.627, 1.576, 9.901], [1.229, 8.496, 8.856], [4.021, 7.973, 0.077], [7.02, 1.145, 7.704], [2.936, 3.064, 4.674], [8.308, 9.297, 5.42], [9.436, 3.588, 7.48], [6.585, 8.267, 0.679], [8.736, 9.582, 8.264]], "O": [[4.295, 4.819, 6.925], [3.271, 0.544, 3.149], [5.119, 1.403, 4.85], [6.262, 8.119, 8.3], [5.193, 2.297, 2.433], [3.884, 8.819, 4.683], [4.844, 7.425, 2.632], [0.732, 10.211, 4.141], [1.716, 2.713, 7.325], [2.707, 4.82, 2.351], [5.374, 9.767, 6.565], [6.214, 7.257, 5.029], [5.341, 4.951, 1.988], [1.785, 5.458, 7.191], [5.789, 2.617, 9.657], [0.289, 3.524, 4.691], [1.528, 9.654, 1.62], [0.533, 8.69, 6.475], [3.418, 6.059, 4.936], [10.152, 4.419, 2.298], [8.395, 5.489, 4.117], [5.176, 0.008, 9.408], [5.705, 4.014, 4.419], [5.735, 9.972, 2.783], [7.605, 7.993, 2.775], [7.541, 3.579, 2.563], [9.894, 7.774, 4.24], [2.412, 1.255, 9.391], [9.291, 7.977, 0.194], [6.824, 4.909, 8.328], [9.91, 1.122, 6.51]], "Si": [[6.075, 8.493, 2.288], [3.13, 6.048, 6.544], [4.802, 0.973, 3.307], [3.937, 9.192, 6.222], [8.062, 7.511, 1.162], [1.909, 8.813, 7.362], [10.017, 9.193, 5.039], [5.606, 1.372, 8.608], [8.581, 4.823, 2.667], [2.763, 1.531, 7.803], [5.487, 8.617, 9.646], [5.924, 3.708, 2.81], [1.695, 0.447, 2.893]], "Ta": [[1.064, 2.116, 0.265], [9.601, 7.862, 8.404], [0.197, 5.561, 0.566], [3.844, 5.979, 1.248], [8.903, 1.412, 8.103], [8.114, 7.195, 4.964], [5.153, 4.16, 8.671], [1.628, 3.606, 3.365], [4.501, 3.085, 5.586], [2.183, 8.41, 0.323], [7.192, 9.37, 7.033]]}}, "structure_relaxed_by_dft": {"cubic_cell_side_angstrom": 10.229, "positions_angstrom": {"Al": [[4.588, 7.282, 4.407], [0.798, 4.419, 8.193], [8.46, 5.174, 7.778], [0.256, 2.744, 6.218]], "N": [[1.263, 1.97, 2.296], [3.26, 7.777, 7.008], [4.103, 5.117, 9.831], [1.042, 3.968, 10.026], [8.532, 6.895, 6.888], [8.487, 5.894, 1.332], [9.773, 5.858, 8.96], [4.375, 2.227, 7.604], [2.732, 0.041, 6.977], [1.763, 6.681, 0.99], [9.626, 1.571, 9.878], [1.254, 8.542, 8.876], [3.985, 8.003, 0.08], [7.041, 1.151, 7.658], [2.919, 3.048, 4.638], [8.311, 9.27, 5.43], [9.425, 3.57, 7.5], [6.572, 8.266, 0.673], [8.72, 9.55, 8.272]], "O": [[4.25, 4.818, 6.923], [3.281, 0.538, 3.109], [5.073, 1.406, 4.854], [6.234, 8.068, 8.307], [5.236, 2.255, 2.434], [3.925, 8.866, 4.692], [4.864, 7.401, 2.641], [0.782, 10.165, 4.194], [1.739, 2.775, 7.3], [2.732, 4.753, 2.314], [5.37, 9.806, 6.631], [6.221, 7.287, 5.078], [5.354, 4.923, 1.984], [1.747, 5.525, 7.176], [5.808, 2.62, 9.594], [0.297, 3.52, 4.698], [1.506, 9.675, 1.62], [0.532, 8.639, 6.509], [3.423, 6.104, 4.945], [10.155, 4.439, 2.3], [8.373, 5.497, 4.102], [5.191, 0.015, 9.4], [5.701, 3.983, 4.409], [5.765, 9.948, 2.817], [7.612, 7.963, 2.768], [7.552, 3.575, 2.546], [9.91, 7.744, 4.254], [2.383, 1.338, 9.374], [9.313, 7.981, 0.209], [6.796, 4.884, 8.268], [9.977, 1.104, 6.572]], "Si": [[6.086, 8.475, 2.291], [3.114, 6.082, 6.539], [4.82, 0.941, 3.315], [3.953, 9.232, 6.237], [8.059, 7.519, 1.154], [1.933, 8.805, 7.373], [10.016, 9.155, 5.058], [5.612, 1.355, 8.564], [8.577, 4.828, 2.654], [2.761, 1.57, 7.779], [5.475, 8.615, 9.635], [5.946, 3.671, 2.808], [1.689, 0.419, 2.914]], "Ta": [[1.038, 2.122, 0.28], [9.644, 7.89, 8.39], [0.161, 5.595, 0.55], [3.857, 5.931, 1.251], [8.907, 1.446, 8.106], [8.132, 7.192, 4.98], [5.14, 4.154, 8.623], [1.593, 3.586, 3.34], [4.474, 3.086, 5.55], [2.156, 8.395, 0.349], [7.184, 9.336, 7.059]]}}, "run_times": ["a learned potential's quench at 7 K/ps in LAMMPS, 4 melts to a run, 4 runs (399 to 404 atoms): 5,320 to 5,414 s each on 4 vCPUs (AMD EPYC).", "a learned potential's quench of 6 small cells in LAMMPS (80 atoms): 289 s on 4 vCPUs (AMD EPYC).", "r²SCAN relaxation, 6 runs (78 to 83 atoms): 25 to 64 s each on 16 vCPUs (AMD EPYC, Intel Xeon).", "r²SCAN single point, 6 runs (78 to 83 atoms): 7 to 21 s each on 16 vCPUs (AMD EPYC, Intel Xeon).", "HSE06 single point, 6 runs (78 to 83 atoms): 14 to 37 s each on 16 vCPUs (AMD EPYC, Intel Xeon)."]}